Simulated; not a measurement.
{"formula": "Ta4MnNi", "space_group": "I422", "property": "plasma frequency and Fermi velocity", "method": {"name": "r²SCAN", "program": "The DFT code and BoltzTraP2 26.3.1", "known_error": "In our tests on 28 metals, its plasma frequencies missed the measured ones by 13% in the median and were mostly too high, most of all in the magnets Fe and FeSn, at 1.7 and 2.6 times the measured."}, "notes": ["BoltzTraP2 interpolated the bands from 468 irreducible k-points. The sums over the Fermi surface are at 300 K, without spin–orbit coupling. The plasma frequency is Drude's, unscreened. All electrons are taken to have one mean free path λ, which isn't calculated. Correlations that make electrons heavier are left out.", "These are the figures of the magnetic order that is given, and can change much with that order.", "The remaining notes are on the crystal's structure and ground state.", "r²SCAN can give a metal moments that are too large, or that the real one lacks, and can choose the wrong order."], "values": {"plasma_frequency_eV": 2.86, "rms_fermi_velocity_1e5_m_per_s": 2.59, "resistivity_times_mean_free_path_1e-16_ohm_m2": 17.0, "lowest_plasma_frequency_eV": 2.69, "highest_plasma_frequency_eV": 3.19, "resistivity_times_mean_free_path_along_best_axis_1e-16_ohm_m2": 13.8, "resistivity_times_mean_free_path_along_worst_axis_1e-16_ohm_m2": 19.3, "spin_polarisation_of_current_percent": 36}, "structure": {"cell": {"a": 6.201, "c": 4.936}, "sites": [["Ta", "8j", 0.1603, 0.6603, 0.25], ["Mn", "2a", 0, 0, 0], ["Ni", "2b", 0, 0, 0.5]], "relaxed_in": "r²SCAN", "starting_structure": "a guess, made by putting other elements into another crystal's structure, and relaxing or resizing it with learned potentials"}, "ground_state": {"method": "r²SCAN", "program": "dft", "energy_above_hull_meV_per_atom": 83, "magnetic_order": "ferromagnetic"}, "notes_on_the_results": {"notes": ["The plasma frequency is 2.69 eV in the ab plane and 3.19 along c, with a root mean square of 2.86.", "The resistivity times λ is 19.3 × 10⁻¹⁶ Ω m² in the ab plane and 13.8 along c, with a harmonic mean of 17.0.", "The mean plasma frequency is 2.36 eV for the majority spin and 1.62 eV for the minority spin, which add in squares. In these sums the two spins have 0.37 and 0.37 states per eV and atom, with root-mean-square velocities of 3.02 and 2.08 × 10⁵ m/s. With one relaxation time, the current's spin polarisation is 36%, in favour of the majority spin."]}, "run_times": {"this_property": ["r²SCAN single point with band energies (6 atoms, 10×10×10 k-mesh, bands at 84 k-points, spin-polarised): 36 s on 4 vCPUs (AMD EPYC).", "r²SCAN single point with band energies, 4 runs (6 atoms, 10×10×10 k-mesh, spin-polarised): from 19 s (bands at 196 k-points) to 34 s (bands at 468 k-points) on 16 vCPUs, summing to 1.7 min.", "BoltzTraP2, band interpolation and Boltzmann transport, 3 runs (6 atoms, 10 bands): from 7 s (84 irreducible k-points) to 7 s (468 irreducible k-points) on 4 vCPUs (AMD EPYC), summing to 21 s.", "Together these used 31 vCPU-minutes."]}}